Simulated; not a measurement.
{"formula": "Sr3Pd20Ge6", "space_group": "Fm-3m", "property": "orbital make-up of the electronic states", "method": {"name": "r²SCAN, with Löwdin's projections of the states", "program": "our DFT code", "known_error": "In our tests on 61 crystals, our DFT code and VASP agreed within 0.05 eV on a centre and 1 point on a share nine times in ten, but another choice of orbitals often changes a share by 10 to 60% of itself, and typically moves a centre by 0.1 eV, or by 0.3 for an early metal's d and 0.7 for a metal's p."}, "notes": ["Our DFT code projects the states on free atoms' orbitals, made orthogonal by Löwdin's method, and our own script averages over energy, so counts and shares are approximate.", "A shell's centre is the mean energy of the middle 80% of its filled states, over all its element's atoms, and its marks are the means around their 10% and 90% points. Its count includes its share of the bonds, so a formally empty shell has one too.", "Energies are from the Fermi level, and states are counted down to −12 eV, or −17 for Ge 4s and Ge 4p. A shell may have gaps between its marks, so its centre is a mean and needn't be a level. Weight in a distant band can pull a mark far out, and the centre too.", "Densities of states are of both spins, and are converged to about 5%, except beside narrow peaks and in dips. Those at the Fermi level are averaged over about 0.1 eV, so beside a steep edge they take in its tail.", "The rest of the states lies in shells that aren't named, such as most elements' outer s, or in no orbital, as between the atoms. Most metals' empty p shells aren't projected on, so their neighbours' counts and shares take in part of that weight.", "The empty d shell of Sr is projected on for the shares, and not for the counts.", "The d shell of Sr is wide enough to take in part of the neighbours' states, so its weight at the Fermi level can be too high."], "values": {"filled_shells": {"Pd 4d": {"electrons_per_atom": 9.4, "centre_eV": -2.87, "lower_mark_eV": -4.7, "upper_mark_eV": -1.3}, "Ge 4s": {"electrons_per_atom": 1.3, "centre_eV": -9.81, "lower_mark_eV": -10.6, "upper_mark_eV": -4.5}, "Ge 4p": {"electrons_per_atom": 2.8, "centre_eV": -4.12, "lower_mark_eV": -5.9, "upper_mark_eV": -0.7}}, "states_at_the_fermi_level_per_eV_per_atom": 0.36, "mean_states_per_eV_per_atom_in_ranges_from_the_fermi_level": {"−1.5 to 0 eV": 0.73, "−0.3 to 0 eV": 0.31, "0 to 0.3 eV": 0.4, "0 to 1.5 eV": 0.3}, "shares_at_the_fermi_level_percent": {"Pd 4d": 44, "Ge 4p": 26, "Sr 4d": 8, "Ge 4s": 2, "the rest": 20}, "states_at_the_fermi_level_per_eV_per_atom_of_its_element": {"Sr 4d": 0.26, "Pd 4d": 0.23, "Ge 4s": 0.028, "Ge 4p": 0.45}}, "structure": {"cell": {"a": 12.544}, "sites": [["Sr", "4a", 0, 0, 0], ["Sr", "8c", 0.25, 0.25, 0.25], ["Pd", "32f", 0.3858, 0.3858, 0.3858], ["Pd", "48h", 0, 0.1745, 0.1745], ["Ge", "24e", 0.2674, 0, 0]], "relaxed_in": "r²SCAN", "starting_structure": "a guess, made by putting other elements into another crystal's structure, and relaxing or resizing it with learned potentials"}, "ground_state": {"method": "r²SCAN", "program": "our DFT code", "energy_above_hull_meV_per_atom": 0, "magnetic_order": "none"}, "notes_on_the_results": {"notes": ["Within 1.5 eV of the Fermi level the density of states, per eV and atom and averaged over about 0.1 eV, is highest (1.70) at −1.25 eV. Within 1.5 eV of the Fermi level it is lowest (0.17) at +0.45 eV."]}, "run_times": {"this_property": ["Our DFT code, r²SCAN single point with density of states, 2 runs (29 atoms, 5×5×5 k-mesh, 9×9×9 k-mesh for the density of states): 55 to 65 s each on 16 vCPUs (Intel Xeon).", "Of these, the runs added for the analysis of the shells (methods run: r²SCAN) used 15 vCPU-minutes.", "Of these, the runs added for the analysis of the Fermi level (methods run: r²SCAN) used 17 vCPU-minutes.", "A calculation may also rest on runs that weren't added for it."]}}